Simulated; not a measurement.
{"capacitor": "A film of wurtzite AlN (0001), 8 cation planes thick, at the polar bulk's lattice, between RuAl(110) electrodes, polarised upwards, with one N vacancy in the outermost layer at the top face", "model": "It's a periodic stack at 0 K, which starts as one domain with abrupt, coherent interfaces, though the search may move their outermost anions. One slab of the electrode joins the film's top to the next image's bottom, which shorts the capacitor. The cell's area is 83.3 Å², each plane has 10 of the film's cations, and the electrodes are strained onto it. Unless a change is named, the film starts stoichiometric, in whole bilayers. Polarisation is counted from the flat, layered form's, so it points to the metal-polar face.", "method": "Plane-wave PAW DFT in VASP 6.6.1 at 520 eV, with 2 irreducible k-points, Gaussian smearing of 0.15 eV and no spin. For each face the learned potential PET-MAD proposed structures, from a basin-hopping search of the registry and the outermost atoms' places, at one orientation of the electrode. Where it found several low ones, they were ranked by three DFT steps each, in a film of 6 cation planes whose middle was held as in the bulk. The whole stack's atoms and its third cell vector were then relaxed in r²SCAN+rVV10, with PET-MAD proposing the steps. Every other method is a single point on that structure. In that relaxed stack PET-MAD tried 10 anions to take. After three DFT steps its best starts had 0.00 eV, 0.17 eV and 0.14 eV (from the unrelaxed site) over the one that was relaxed in r²SCAN+rVV10, as a neutral cell. The defect repeats every 83 Å² (1.2×10¹⁴ cm⁻²), with its nearest image 5.4 Å away. A defect can trade electrons with the electrodes, and a charged one is then a sheet of charge, which can cost more than a dilute one would. The N goes to N₂ at 0 K, with no zero-point energy or correction of the molecule's binding. Where atoms took each other's sites, the defect is given where it ended. The emptied site is carried with the cation planes beside it. The bands' shifts are those of the electrostatic potential at the cations. A barrier is the distance from the Fermi level to the film's band edge, extrapolated to its outermost cations along the straight line of the electrostatic potential at its middle's atoms, whose slope is the field. In a polar (001) fluorite that line is fitted with a tail from each face, which falls to 31% a plane, so its field is the one that the middle would have without the faces' distortions. r²SCAN+rVV10's edges are those of a crystal that repeats the film's middle, on a Γ-centred mesh and without spin–orbit coupling. A layer's offset is null where it lacks a fifth or more of the bulk's anions.", "known_errors": "These energies have no measured values to be checked against. Faces of nearly the same energy can have very different barriers, and the search can miss a lower one. Between HfO₂, Hf₀.₅Zr₀.₅O₂ and ZrO₂ on one electrode, beyond the usual shift between those films, 30% of the barriers differed by over 0.25 eV (14% of their mean), and the worst by 2.5 eV, which can reverse the change on switching. So such a difference may come from the face that was found, and not from the film or electrode.", "numerical_checks": "The relaxation took 4 DFT points, and left a largest force of 0.025 eV/Å. A single point with spin ended with moments of up to 0.70 µB, on Ru, and an energy 0.056 eV a cell lower.", "doubts": ["The electrode is strained by up to 6.2%."], "the_film's_bulk": {"lattice": "stress-free", "atoms_in_its_cell": 4, "that_cell's_r²SCAN+rVV10_edges_A": [3.101, 3.101, 4.968], "angles_deg": [90.0, 90.0, 120.0], "gaps_eV": {"r²SCAN+rVV10": 4.93, "PBEsol": 4.22, "LDA": 4.32, "RPBE": 4.34, "TASK": 6.01, "HSE06": 5.67}, "the_polar_phase's_r²SCAN+rVV10_polarisation_across_the_film_uC_per_cm2": 135.2, "its_PBEsol_optical_permittivity": 4.7}, "the_electrodes": {"crystal": "CsCl-type RuAl", "face": "RuAl(110)", "r²SCAN+rVV10_bulk_a_b_c_A": [2.981, 2.981, 2.981], "principal_strains_to_fit_the_film_percent": [6.2, 4.0], "atomic_planes": 5, "atoms_in_its_first_plane": {"Al": 6, "Ru": 6}}, "energy_to_make_it_eV": {"r²SCAN+rVV10": 3.11, "PBEsol": 2.74, "LDA": 3.19, "RPBE": 2.09, "the_methods_agree_in_sign": "yes", "PBEsol_on_a_finer_k-mesh": 2.7, "r²SCAN+rVV10_with_spin": 3.11}, "without_the_defect": {"outcome": "It stays polar, with 101% of the bulk's polarisation across its middle.", "r²SCAN+rVV10_barriers_at_the_bottom_and_top_eV": {"for_electrons": [2.66, 3.0], "for_holes": [2.28, 1.93]}, "r²SCAN+rVV10_upward_field_MV_per_cm": 2.0}, "r²SCAN+rVV10_surroundings": {"the_emptied_site": {"height_above_the_bottom_cation_plane_A": 16.97, "its_nearest_atoms_before_A": "Al 1.89; Al 1.89; Al 1.96; Al 1.97; Ru 2.62", "and_after_A": "Al 1.98; Al 1.98; Al 2.13; Ru 2.40; Al 2.61"}, "electrons_that_the_electrode's_own_atoms_gain_at_the_bottom_and_top_by_Bader": [0.11, 1.06], "cation_planes_from_the_bottom": {"height_A": [0.0, 2.48, 4.96, 7.45, 9.93, 12.41, 14.88, 17.53], "cations'_offset_above_their_layer's_anions_A": [0.57, 0.58, 0.58, 0.58, 0.58, 0.58, 0.57, 0.72], "that_offset_in_the_bulk_A": [0.59, 0.59, 0.59, 0.59, 0.59, 0.59, 0.59, 0.59], "states_at_the_Fermi_level_per_eV_and_cation": [0.011, 0.00083, 8.8e-05, 1.3e-05, 4.2e-05, 0.00029, 0.0042, 0.021], "cations'_mean_Bader_charge_e": [2.39, 2.4, 2.4, 2.4, 2.4, 2.4, 2.39, 2.11], "that_offset_without_the_defect_A": [0.58, 0.59, 0.59, 0.59, 0.59, 0.59, 0.59, 0.63], "the_defect's_shift_of_the_bands_against_the_Fermi_level_eV": [-0.04, -0.13, -0.22, -0.32, -0.41, -0.46, -0.37, -0.16]}}, "r²SCAN+rVV10_structure": {"formula": "N79Al110Ru30", "cell_A": [[0.0, 5.371, 0.0], [-15.503, 0.0, 0.0], [-7.532, 2.018, 30.476]], "only_these_atoms_are_printed": "those within 4.5 Å of the defect", "the_emptied_site_x_y_z_A": [-4.75, 2.71, 16.97], "atoms_x_y_z_A": "N -6.28 3.60 14.29; N -4.70 0.87 14.30; N -3.13 3.60 14.30; N -7.79 0.90 14.31; N -1.61 0.91 14.33; Al -4.71 2.69 14.37; Al -7.81 2.67 14.94; Al -6.26 5.37 14.95; Al -3.14 0.01 14.95; Al -1.59 2.69 14.96; N -6.22 5.35 16.82; N -7.78 2.66 16.82; N -3.18 5.37 16.82; N -1.65 2.72 16.84; Al -7.84 0.83 17.43; Al -1.60 0.91 17.51; Al -4.70 0.84 17.59; Al -3.12 3.64 17.63; Al -6.47 3.67 17.77; Ru -4.75 2.62 19.37; Ru -7.76 4.41 19.84; Ru -2.40 0.64 19.89; Al -7.45 1.71 20.01; Al -5.01 5.17 20.06; Al -2.27 3.33 20.09"}, "notes_on_the_results": {"doubts": ["In this stack, the bottom electrode's plane 1, counted from the film, rearranged, with atoms 0.4 Å (rms) from its crystal's sites.", "In the capacitor that it's compared with, the bottom electrode's plane 1, counted from the film, rearranged, with atoms 0.4 Å (rms) from its crystal's sites."]}, "run_times": ["r²SCAN+rVV10 relaxation of the film's bulk crystal in VASP (4 atoms): 126 s on 32 vCPUs (AMD EPYC).", "r²SCAN+rVV10, PBEsol, LDA, RPBE, TASK band edges of the film's bulk crystal in VASP (4 atoms): 22 s on 32 vCPUs (AMD EPYC).", "HSE06 band edges of the film's bulk crystal in VASP (4 atoms): 49 s on 32 vCPUs (AMD EPYC).", "r²SCAN+rVV10 Berry phases and PBEsol optical permittivity of the film's bulk crystal in VASP (4 atoms): 206 s on 32 vCPUs (Intel Xeon).", "r²SCAN+rVV10 relaxation of an electrode's bulk crystal in VASP (2 atoms): 301 s on 16 vCPUs (AMD EPYC).", "r²SCAN+rVV10 relaxation and single points of a molecule in VASP (2 atoms): 178 s on 16 vCPUs (AMD EPYC).", "search for an interface's structure with the learned potential PET-MAD, 2 runs (140 atoms): 474 to 546 s each on 32 vCPUs (AMD EPYC).", "first relaxation of a capacitor with the learned potential PET-MAD, 3 runs (180 to 220 atoms): 13 to 22 s each on 8 vCPUs (AMD EPYC, Intel Xeon).", "r²SCAN+rVV10 relaxation of a capacitor in VASP, with steps from PET-MAD, 6 runs (180 to 220 atoms): 1,386 to 2,761 s each on 32 vCPUs (AMD EPYC, Intel Xeon).", "search for a defect's site with the learned potential PET-MAD, 2 runs (220 atoms): 90 to 107 s each on 32 vCPUs (AMD EPYC, Intel Xeon).", "r²SCAN+rVV10 single point of a capacitor in VASP, with Bader charges by critic2, 2 runs (219 to 220 atoms): 778 to 1,025 s each on 32 vCPUs (AMD EPYC, Intel Xeon).", "PBEsol, LDA, RPBE single points of a capacitor in VASP, 2 runs (219 to 220 atoms): 559 to 690 s each on 32 vCPUs (AMD EPYC, Intel Xeon).", "PBEsol single point of a capacitor in VASP, 2 runs (219 to 220 atoms): 603 to 932 s each on 32 vCPUs (AMD EPYC, Intel Xeon).", "r²SCAN+rVV10 single point of a capacitor with spin in VASP, 2 runs (219 to 220 atoms): 1,708 to 2,190 s each on 32 vCPUs (AMD EPYC).", "TASK single point of a capacitor in VASP (220 atoms): 780 s on 32 vCPUs (Intel Xeon).", "r²SCAN+rVV10 band edges and Berry phase of a crystal that repeats the film's middle in VASP (4 atoms): 44 s on 32 vCPUs (AMD EPYC)."]}